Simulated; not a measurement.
{"material": "P-3m1 Sb₂Te(0001) on P6₃/mmc InGaO₃(0001)", "family": "metals on semiconductors and insulators", "design": {"substrate": "InGaO3", "film": "Sb2Te", "fit": 1}, "method": "One abrupt interface between two stoichiometric slabs in vacuum, at 0 K, with the film strained to the substrate. Indices are on the axes of each space group's standard setting. Each crystal was relaxed beforehand in r²SCAN+rVV10 in VASP. The learned potential PET-MAD ranked its faces and endings, and with D3 chose the arrangement, and but for magnetic metals and some other magnets set the film's thinning and inner displacements and each slab's far face, which DFT holds as they are. r²SCAN+rVV10 in our DFT code (PAW, 480 eV, dipole correction) relaxed up to 6 Å on each side of the interface, and the same atoms of each slab alone, for up to three pairs of endings. The values are those of the pair with the highest work of separation less the cost of its two cuts, which is the potential's. Band edges are those of the unstrained bulk crystals in HSE06, plus any spin–orbit shift from r²SCAN in VASP, lined up by the atoms' potentials in each slab's middle, and followed to the interface along any field there.", "check_against_measurements": {"summary": "The barriers were compared with published measurements on 249 pairs, whatever face was measured and with a pair's two barriers related by its measured gap, and were 0.45 eV off for electrons and 0.53 for holes (root mean square), with the largest misses on wide gaps. Their differences between two substrates under one metal beat predicting none, though for electrons only narrowly without the gaps of over 5 eV, but those between two metals on one substrate didn't: they were 0.44 eV off against 0.38, though 70% of those measured at 0.2 eV or more had the right sign. The works were compared with those of 62 pairs, mostly from liquid drops on ceramics or glass and then raised by 28% (the median by which the solid metals' calculated surface energies exceed their liquids' measured surface tensions), and were 0.76 J/m² too high on average, most of all on nitrides, SiC and diamond, and their differences were worse than predicting none (1.04 against 0.54 J/m²). The dipole is unchecked. Where two metals' barriers were calculated to differ by 0.65 eV or more, the measured difference was typically a third of that, so a ranking of metals is the calculation's, and may not hold in real contacts. The 25 electron barriers that were calculated at 0.6 eV or less, with 1.5 eV or more for holes, were 0.5 eV too low on average. About a fifth of the library was added after this comparison: most of its magnets, ordered alloys and semimetals, every crystal of over 24 atoms, and those with Pr, Nd or a noble gas. Eleven electron barriers with those metals, seven of them Cr's, were then 0.77 eV off, or 0.43 without Cr on BN, which was 2.2 eV too low. Three more were stopped unfinished.", "properties": {"electron barrier": {"bar": "missed, with an error in a change of substrate of 0.63 eV, against a bar of 0.40 and 1.31 for predicting no change", "least_change_taken_as_resolved": "0.65 eV"}, "hole barrier": {"bar": "missed, with an error in a change of substrate of 0.80 eV, against a bar of 0.40 and 1.71 for predicting no change", "least_change_taken_as_resolved": "0.8 eV"}}, "failed": {"a barrier's change between two metals on one substrate": "an error of 0.44 eV, against a bar of 0.40 and 0.38 for predicting no change", "work of separation": "an error in a change of 1.04 J/m², against a bar of 0.45 and 0.54 for predicting no change"}}, "known_limit": "Against measurements of liquid metals on crystals with a gap, this method's works of separation did worse than predicting no change. They are those of ideal, clean faces, and can be many times the measured ones, above all on diamond, SiC and nitrides. Where a line on other endings gives only their values, their warnings weren't printed. Such an ending may have a field, charge in its bands, next to no gap or rearranged atoms, as about half of those in a test of junctions did.", "warnings": ["InGaO₃'s bare levels, and so the dipole, are those of its partly filled plane, and may be far from a real surface's.", "Nothing tests whether the two crystals would react, or whether this interface could be grown. Other faces, endings or oxygen contents can give very different values."], "caution": "Some of these results are doubtful; see the notes after them.", "substrate": {"formula": "InGaO3", "space_group": "P6_3/mmc", "lattice_lengths_A": [3.322, 3.322, 12.027], "face": "(0001)", "cells_in_the_ending": 2, "outer_planes_before_relaxing": "GaO, O₂ at 2.0 Å", "hse06_gap_eV": 3.3, "r2scan_rvv10_gap_without_spin_orbit_coupling_eV": 2.19, "spin_orbit_coupling_included": true, "bare_ionisation_energy_eV": 8.01, "bare_electron_affinity_eV": 4.71}, "film": {"formula": "Sb2Te", "space_group": "P-3m1", "lattice_lengths_A": [4.316, 4.316, 17.768], "face": "(0001)", "cells_in_the_ending": 1, "outer_planes_before_relaxing": "Sb, Sb at 1.5 Å", "note": "The lattice lengths are the unstrained crystal's, and the bare levels the strained film's.", "bare_work_function_eV": 4.42}, "fit": "7 cells of Sb₂Te(0001) on 12 of InGaO₃(0001), with [1-540] along [10-10], in 114.7 Å² and 243 atoms; the film is strained by +0.8% and +0.8% in the plane and −0.9% along its normal", "values": {"electron_barrier_eV": 0.09, "hole_barrier_eV": 3.2, "work_of_separation_J_per_m2": 0.33, "shortest_distance_across_A": 2.57, "interface_dipole_eV": -0.39}, "standard_errors": {"electron_barrier_eV": 0.2, "hole_barrier_eV": 0.2, "interface_dipole_eV": 0.2}, "definitions": {"electron_barrier_eV": "The substrate's conduction edge less the Fermi level.", "hole_barrier_eV": "The Fermi level less the substrate's valence edge.", "work_of_separation_J_per_m2": "The energy to part the interface into two relaxed slabs, with the film still strained.", "shortest_distance_across_A": "The shortest distance between an atom of the substrate and one of the film.", "interface_dipole_eV": "How far joining raises the film's levels against the substrate's, from where a common vacuum level puts them.", "standard_errors": "Rough allowances for tied endings, a field in a slab, charge in r²SCAN's bands or a semimetal's gap on the k-mesh. They aren't statistical, and leave out the method's own error."}, "search": ["the learned potential PET-MAD, with D3's dispersion, relaxed 32 placings of 2 pairs of endings, and has a work of separation of 0.41 J/m² for this one", "InGaO₃(0001) is made neutral by a partly filled outer plane, and ends, before relaxing and in 2 cells of its face, in GaO, O₂ at 2.0 Å", "Sb₂Te ends, before relaxing and in one cell of its face, in Sb, Sb at 1.5 Å"], "other_endings": ["in the same DFT with Sb₂Te ending in Te, Sb at 1.7 Å, which ranks 0.07 J/m² behind: electron barrier −0.34 eV, hole barrier 3.63 eV, dipole +0.13 eV and work of separation 0.26 J/m² (its joined cell's furthest atom, of Ga, moved 1.64 Å; less sure, for charge in r²SCAN's own bands, a negative barrier and a rearranged joined cell)"], "bonding": "shortest distance across 2.57 Å (Sb–O, the film's atom first); contacts within 1.17 times their covalent radii and 0.7 Å of both atoms' shortest: Sb–Ga 2.6 per nm² at 2.97–3.03 Å", "structure": {"cell_A": [[-9.965, 5.753, 0.0], [-9.965, -5.753, 0.0], [0.0, 0.0, 50.4]], "symbols": "Ga O O O In In O O Ga O Ga O O O In In O O Ga O Ga O O O In In O O O Ga Ga O O O In In O O Ga O Ga O O O In In O O Ga O Ga O O O In In O O O Ga Ga O O O In In O O Ga O Ga O O O In In O O Ga O Ga O O O In In O O O Ga Ga O O O In In O O Ga O Ga O O O In In O O Ga O Ga O O O In In O O O Ga Ga O O O In In O O Ga O Ga O O O In In O O Ga O Ga O O O In In O O O Ga Ga O O O In In O O Ga O Ga O O O In In O O Ga O Ga O O O In In O O O Ga Te Sb Te Sb Te Sb Sb Sb Sb Te Sb Te Sb Te Sb Sb Sb Sb Te Sb Te Sb Te Sb Sb Sb Sb Te Sb Te Sb Te Sb Sb Sb Sb Te Sb Te Sb Te Sb Sb Sb Sb Te Sb Te Sb Te Sb Sb Sb Sb Te Sb Te Sb Te Sb Sb Sb Sb", "substrate_atoms": 180, "positions_from_the_learned_potential_A": [[-12.91, 4.05, 7.78], [-3.72, -0.23, 7.08], [-1.7, 0.94, 9.64], [-3.28, -1.89, 9.56], [-0.04, -0.02, 10.6], [-3.29, 0.02, 10.75], [-3.33, 1.91, 11.76], [-4.97, -0.95, 11.68], [-3.32, 1.92, 13.68], [0.0, 0.0, 13.68], [-4.98, -0.96, 13.68], [-3.32, 0.0, 13.68], [-3.32, 1.92, 15.63], [-4.98, -0.96, 15.63], [0.0, 0.0, 16.68], [-3.32, 0.0, 16.68], [-11.63, -4.79, 17.74], [-3.32, -1.92, 17.74], [-11.63, -4.79, 19.69], [0.0, 0.0, 19.69], [-3.32, -1.92, 19.69], [-3.32, 0.0, 19.69], [-11.61, -4.79, 21.6], [-13.28, 3.84, 21.68], [-0.03, 0.01, 22.62], [-3.27, -0.01, 22.74], [-13.19, -3.86, 23.7], [-5.04, -0.99, 23.81], [-10.12, -5.49, 26.12], [-5.36, -1.1, 25.61], [-17.9, 1.17, 7.78], [-8.7, -3.11, 7.08], [-6.69, -1.94, 9.64], [-8.26, -4.77, 9.56], [-5.02, -2.9, 10.6], [-8.27, -2.86, 10.75], [-8.31, -0.96, 11.76], [-9.95, -3.83, 11.68], [-8.3, -0.96, 13.68], [-14.95, 2.88, 13.68], [-9.96, -3.84, 13.68], [-8.3, -2.88, 13.68], [-8.3, -0.96, 15.63], [-9.96, -3.84, 15.63], [-14.95, 2.88, 16.68], [-8.3, -2.88, 16.68], [-6.64, -1.92, 17.74], [-8.3, -4.79, 17.74], [-6.64, -1.92, 19.69], [-14.95, 2.88, 19.69], [-8.3, -4.79, 19.69], [-8.3, -2.88, 19.69], [-6.66, -2.01, 21.68], [-8.24, -4.73, 21.8], [-14.93, 2.85, 22.56], [-8.39, -2.81, 22.73], [-8.27, -0.99, 23.76], [-10.12, -3.78, 23.8], [-4.92, -2.72, 26.26], [-11.04, -4.05, 25.4], [-9.59, -1.71, 7.78], [-10.36, -0.23, 7.08], [-8.35, 0.94, 9.64], [-9.92, -1.89, 9.56], [-6.69, -0.02, 10.6], [-9.93, 0.02, 10.75], [-9.98, 1.91, 11.76], [-11.62, -0.95, 11.68], [-9.96, 1.92, 13.68], [-6.64, -0.0, 13.68], [-11.63, -0.96, 13.68], [-9.96, 0.0, 13.68], [-9.96, 1.92, 15.63], [-11.63, -0.96, 15.63], [-6.64, -0.0, 16.68], [-9.96, 0.0, 16.68], [-8.3, 0.96, 17.74], [-9.96, -1.92, 17.74], [-8.3, 0.96, 19.69], [-6.64, -0.0, 19.69], [-9.96, -1.92, 19.69], [-9.96, 0.0, 19.69], [-8.3, 0.95, 21.64], [-10.0, -1.86, 21.67], [-6.69, -0.05, 22.63], [-9.96, 0.04, 22.87], [-9.91, 1.97, 23.78], [-11.79, -0.96, 23.77], [-6.23, 0.37, 26.28], [-13.08, -1.36, 25.11], [-4.61, 1.17, 7.78], [-5.38, 2.64, 7.08], [-13.33, -1.94, 9.64], [-4.94, 0.98, 9.56], [-11.67, -2.9, 10.6], [-14.92, -2.86, 10.75], [-14.96, -0.96, 11.76], [-6.63, 1.92, 11.68], [-14.95, -0.96, 13.68], [-11.63, -2.88, 13.68], [-6.64, 1.92, 13.68], [-14.95, -2.88, 13.68], [-14.95, -0.96, 15.63], [-6.64, 1.92, 15.63], [-11.63, -2.88, 16.68], [-14.95, -2.88, 16.68], [-13.29, -1.92, 17.74], [-4.98, 0.96, 17.74], [-13.29, -1.92, 19.69], [-11.63, -2.88, 19.69], [-4.98, 0.96, 19.69], [-14.95, -2.88, 19.69], [-13.33, -1.92, 21.58], [-5.01, 0.9, 21.68], [-11.68, -2.85, 22.53], [-4.93, 2.81, 22.71], [-14.62, -1.16, 23.89], [-6.69, 1.9, 23.78], [-12.16, -2.71, 26.02], [-7.04, 1.84, 25.57], [-11.25, 1.17, 7.78], [-12.02, 2.64, 7.08], [-10.01, 3.81, 9.64], [-11.58, 0.98, 9.56], [-8.35, 2.85, 10.6], [-11.6, 2.9, 10.75], [-1.67, -0.96, 11.76], [-13.28, 1.92, 11.68], [-11.63, 4.79, 13.68], [-8.3, 2.88, 13.68], [-13.29, 1.92, 13.68], [-11.63, 2.88, 13.68], [-11.63, 4.79, 15.63], [-13.29, 1.92, 15.63], [-8.3, 2.88, 16.68], [-11.63, 2.88, 16.68], [-9.96, 3.84, 17.74], [-11.63, 0.96, 17.74], [-9.96, 3.84, 19.69], [-8.3, 2.88, 19.69], [-11.63, 0.96, 19.69], [-11.63, 2.88, 19.69], [-9.95, 3.86, 21.62], [-11.58, 1.0, 21.67], [-8.35, 2.86, 22.61], [-11.59, 2.9, 22.84], [-1.61, -0.92, 23.75], [-13.36, 1.88, 23.76], [-8.03, 3.19, 26.2], [-14.55, 1.53, 25.2], [-16.23, -1.71, 7.78], [-17.0, -0.23, 7.08], [-14.99, 0.94, 9.64], [-16.56, -1.89, 9.56], [-13.33, -0.02, 10.6], [-16.58, 0.02, 10.75], [-6.65, -3.84, 11.76], [-18.26, -0.95, 11.68], [-16.61, 1.92, 13.68], [-13.29, -0.0, 13.68], [-8.3, 4.79, 13.68], [-16.61, -0.0, 13.68], [-16.61, 1.92, 15.63], [-8.3, 4.79, 15.63], [-13.29, -0.0, 16.68], [-16.61, -0.0, 16.68], [-14.95, 0.96, 17.74], [-16.61, -1.92, 17.74], [-14.95, 0.96, 19.69], [-13.29, -0.0, 19.69], [-16.61, -1.92, 19.69], [-16.61, -0.0, 19.69], [-15.0, 0.9, 21.63], [-16.58, -1.89, 21.76], [-13.26, 0.03, 22.48], [-16.56, -0.04, 22.85], [-16.1, 1.63, 24.06], [-8.4, 4.81, 23.85], [-13.72, 0.12, 26.1], [-9.09, 4.59, 25.56], [-10.14, 1.63, 43.32], [-10.61, -0.83, 41.66], [-12.51, 0.81, 39.72], [-10.14, 1.63, 37.81], [-10.61, -0.84, 36.14], [-12.51, 0.8, 33.61], [-10.14, 1.62, 32.13], [-10.65, -0.81, 29.82], [-12.55, 0.8, 28.14], [-17.26, -0.84, 43.32], [-7.76, 2.45, 41.66], [-9.66, 4.1, 39.72], [-17.26, -0.84, 37.81], [-7.77, 2.45, 36.14], [-9.67, 4.09, 33.61], [-17.27, -0.83, 32.11], [-7.74, 2.41, 29.81], [-9.67, 4.11, 28.46], [-5.87, 0.81, 43.32], [-6.34, -1.66, 41.66], [-8.24, -0.01, 39.72], [-5.87, 0.81, 37.81], [-6.34, -1.66, 36.14], [-8.24, -0.02, 33.61], [-5.87, 0.81, 32.11], [-6.36, -1.65, 29.76], [-8.3, -0.03, 28.29], [-12.99, -1.66, 43.32], [-3.49, 1.63, 41.66], [-15.36, -2.48, 39.72], [-12.99, -1.66, 37.81], [-3.49, 1.63, 36.14], [-15.36, -2.48, 33.61], [-12.99, -1.66, 32.11], [-3.49, 1.67, 29.83], [-15.35, -2.5, 28.27], [-1.6, -0.02, 43.32], [-12.03, 3.28, 41.66], [-3.97, -0.83, 39.72], [-1.6, -0.01, 37.81], [-12.04, 3.27, 36.14], [-3.97, -0.84, 33.61], [-1.61, -0.05, 32.11], [-12.08, 3.27, 29.83], [-3.94, -0.79, 28.35], [-8.72, -2.48, 43.32], [-9.19, -4.94, 41.66], [-11.09, -3.3, 39.72], [-8.71, -2.48, 37.81], [-9.19, -4.95, 36.14], [-11.09, -3.31, 33.61], [-8.74, -2.47, 32.11], [-9.12, -4.95, 29.92], [-11.01, -3.33, 28.43], [-14.41, 2.45, 43.32], [-14.88, -0.01, 41.66], [-16.78, 1.63, 39.72], [-14.41, 2.45, 37.81], [-14.88, -0.01, 36.14], [-16.78, 1.63, 33.61], [-14.41, 2.45, 32.11], [-14.87, 0.01, 29.72], [-16.82, 1.63, 28.27]], "relaxed_positions_A": [[-12.91, 4.05, 7.78], [-3.72, -0.23, 7.08], [-1.7, 0.94, 9.64], [-3.28, -1.89, 9.56], [-0.04, -0.02, 10.6], [-3.29, 0.02, 10.75], [-3.33, 1.91, 11.76], [-4.97, -0.95, 11.68], [-3.32, 1.92, 13.68], [0.0, 0.0, 13.68], [-4.98, -0.96, 13.68], [-3.32, 0.0, 13.68], [-3.32, 1.92, 15.63], [-4.98, -0.96, 15.63], [0.0, 0.0, 16.68], [-3.32, 0.0, 16.68], [-11.63, -4.79, 17.74], [-3.32, -1.92, 17.74], [-11.63, -4.79, 19.69], [0.0, 0.0, 19.69], [-3.32, -1.92, 19.69], [-3.32, 0.0, 19.69], [-11.6, -4.78, 21.6], [-13.29, 3.84, 21.65], [-0.04, 0.01, 22.67], [-3.28, -0.0, 22.74], [-13.26, -3.85, 23.66], [-5.03, -0.98, 23.8], [-10.05, -5.49, 26.1], [-5.27, -1.07, 25.63], [-17.9, 1.17, 7.78], [-8.7, -3.11, 7.08], [-6.69, -1.94, 9.64], [-8.26, -4.77, 9.56], [-5.02, -2.9, 10.6], [-8.27, -2.86, 10.75], [-8.31, -0.96, 11.76], [-9.95, -3.83, 11.68], [-8.3, -0.96, 13.68], [-14.95, 2.88, 13.68], [-9.96, -3.84, 13.68], [-8.3, -2.88, 13.68], [-8.3, -0.96, 15.63], [-9.96, -3.84, 15.63], [-14.95, 2.88, 16.68], [-8.3, -2.88, 16.68], [-6.64, -1.92, 17.74], [-8.3, -4.79, 17.74], [-6.64, -1.92, 19.69], [-14.95, 2.88, 19.69], [-8.3, -4.79, 19.69], [-8.3, -2.88, 19.69], [-6.66, -1.99, 21.66], [-8.26, -4.74, 21.79], [-14.94, 2.86, 22.56], [-8.39, -2.83, 22.76], [-8.28, -0.99, 23.75], [-10.11, -3.77, 23.84], [-4.92, -2.73, 26.22], [-10.9, -3.95, 25.53], [-9.59, -1.71, 7.78], [-10.36, -0.23, 7.08], [-8.35, 0.94, 9.64], [-9.92, -1.89, 9.56], [-6.69, -0.02, 10.6], [-9.93, 0.02, 10.75], [-9.98, 1.91, 11.76], [-11.62, -0.95, 11.68], [-9.96, 1.92, 13.68], [-6.64, 0.0, 13.68], [-11.63, -0.96, 13.68], [-9.96, 0.0, 13.68], [-9.96, 1.92, 15.63], [-11.63, -0.96, 15.63], [-6.64, 0.0, 16.68], [-9.96, 0.0, 16.68], [-8.3, 0.96, 17.74], [-9.96, -1.92, 17.74], [-8.3, 0.96, 19.69], [-6.64, 0.0, 19.69], [-9.96, -1.92, 19.69], [-9.96, 0.0, 19.69], [-8.31, 0.95, 21.63], [-10.0, -1.88, 21.67], [-6.7, -0.04, 22.66], [-9.98, 0.03, 22.87], [-9.93, 1.95, 23.77], [-11.81, -0.95, 23.75], [-6.17, 0.39, 26.25], [-13.11, -1.35, 25.11], [-4.61, 1.17, 7.78], [-5.38, 2.64, 7.08], [-13.33, -1.94, 9.64], [-4.94, 0.98, 9.56], [-11.67, -2.9, 10.6], [-14.92, -2.86, 10.75], [-14.96, -0.96, 11.76], [-6.63, 1.92, 11.68], [-14.95, -0.96, 13.68], [-11.63, -2.88, 13.68], [-6.64, 1.92, 13.68], [-14.95, -2.88, 13.68], [-14.95, -0.96, 15.63], [-6.64, 1.92, 15.63], [-11.63, -2.88, 16.68], [-14.95, -2.88, 16.68], [-13.29, -1.92, 17.74], [-4.98, 0.96, 17.74], [-13.29, -1.92, 19.69], [-11.63, -2.88, 19.69], [-4.98, 0.96, 19.69], [-14.95, -2.88, 19.69], [-13.32, -1.91, 21.57], [-5.02, 0.9, 21.65], [-11.69, -2.86, 22.58], [-4.95, 2.81, 22.68], [-14.66, -1.14, 23.84], [-6.68, 1.91, 23.77], [-12.17, -2.69, 25.98], [-6.93, 1.88, 25.58], [-11.25, 1.17, 7.78], [-12.02, 2.64, 7.08], [-10.01, 3.81, 9.64], [-11.58, 0.98, 9.56], [-8.35, 2.85, 10.6], [-11.6, 2.9, 10.75], [-1.67, -0.96, 11.76], [-13.28, 1.92, 11.68], [-11.63, 4.79, 13.68], [-8.3, 2.88, 13.68], [-13.29, 1.92, 13.68], [-11.63, 2.88, 13.68], [-11.63, 4.79, 15.63], [-13.29, 1.92, 15.63], [-8.3, 2.88, 16.68], [-11.63, 2.88, 16.68], [-9.96, 3.84, 17.74], [-11.63, 0.96, 17.74], [-9.96, 3.84, 19.69], [-8.3, 2.88, 19.69], [-11.63, 0.96, 19.69], [-11.63, 2.88, 19.69], [-9.95, 3.87, 21.62], [-11.59, 1.0, 21.65], [-8.36, 2.86, 22.64], [-11.6, 2.9, 22.84], [-1.64, -0.93, 23.74], [-13.38, 1.88, 23.74], [-7.96, 3.22, 26.18], [-14.58, 1.53, 25.2], [-16.23, -1.71, 7.78], [-17.0, -0.23, 7.08], [-14.99, 0.94, 9.64], [-16.56, -1.89, 9.56], [-13.33, -0.02, 10.6], [-16.58, 0.02, 10.75], [-6.65, -3.84, 11.76], [-18.26, -0.95, 11.68], [-16.61, 1.92, 13.68], [-13.29, 0.0, 13.68], [-8.3, 4.79, 13.68], [-16.61, 0.0, 13.68], [-16.61, 1.92, 15.63], [-8.3, 4.79, 15.63], [-13.29, 0.0, 16.68], [-16.61, 0.0, 16.68], [-14.95, 0.96, 17.74], [-16.61, -1.92, 17.74], [-14.95, 0.96, 19.69], [-13.29, 0.0, 19.69], [-16.61, -1.92, 19.69], [-16.61, 0.0, 19.69], [-15.0, 0.91, 21.61], [-16.6, -1.89, 21.72], [-13.27, 0.03, 22.48], [-16.56, -0.05, 22.85], [-16.13, 1.65, 24.03], [-8.38, 4.81, 23.84], [-13.78, 0.1, 26.06], [-9.0, 4.62, 25.59], [-10.09, 1.61, 43.38], [-10.56, -0.85, 41.72], [-12.46, 0.79, 39.77], [-10.09, 1.61, 37.86], [-10.56, -0.85, 36.19], [-12.46, 0.79, 33.66], [-10.09, 1.61, 32.17], [-10.61, -0.78, 29.84], [-12.46, 0.82, 28.14], [-17.21, -0.85, 43.38], [-7.71, 2.44, 41.72], [-9.62, 4.08, 39.77], [-17.21, -0.85, 37.86], [-7.72, 2.43, 36.19], [-9.62, 4.07, 33.66], [-17.2, -0.86, 32.16], [-7.67, 2.4, 29.83], [-9.63, 4.1, 28.49], [-5.82, 0.79, 43.38], [-6.29, -1.67, 41.72], [-8.19, -0.03, 39.77], [-5.82, 0.79, 37.86], [-6.29, -1.67, 36.19], [-8.19, -0.03, 33.66], [-5.82, 0.79, 32.16], [-6.32, -1.66, 29.73], [-8.27, -0.02, 28.29], [-12.94, -1.68, 43.38], [-3.44, 1.62, 41.72], [-15.31, -2.5, 39.77], [-12.94, -1.67, 37.86], [-3.45, 1.61, 36.19], [-15.31, -2.5, 33.66], [-12.94, -1.68, 32.16], [-3.45, 1.67, 29.78], [-15.31, -2.52, 28.23], [-1.55, -0.03, 43.38], [-11.99, 3.26, 41.72], [-3.92, -0.85, 39.77], [-1.55, -0.03, 37.86], [-11.99, 3.26, 36.19], [-3.92, -0.86, 33.66], [-1.55, -0.04, 32.15], [-12.05, 3.24, 29.83], [-3.9, -0.8, 28.32], [-8.67, -2.5, 43.38], [-9.14, -4.96, 41.72], [-11.04, -3.32, 39.77], [-8.67, -2.5, 37.86], [-9.14, -4.96, 36.19], [-11.04, -3.32, 33.66], [-8.68, -2.5, 32.16], [-9.07, -4.95, 29.95], [-10.93, -3.31, 28.44], [-14.36, 2.43, 43.38], [-14.83, -0.03, 41.72], [-16.73, 1.61, 39.77], [-14.36, 2.44, 37.86], [-14.83, -0.03, 36.19], [-16.73, 1.61, 33.66], [-14.37, 2.43, 32.15], [-14.82, 0.01, 29.67], [-16.8, 1.62, 28.24]], "largest_force_eV_per_A": 0.021}, "notes_on_the_results": {"warnings": ["The Fermi level has reached r²SCAN's own conduction band, whose carriers hold it back, so the barriers are less sure. The edges are read just behind the relaxed atoms.", "The joined cell has rearranged, moving an atom of Ga in InGaO₃ by 1.6 Å, and another search could end elsewhere."]}, "run_times": ["structure search with the learned potential PET-MAD and D3 (243 atoms): 555 s on 16 vCPUs (AMD EPYC).", "r²SCAN+rVV10 potentials and edges of a bulk crystal in our DFT code (10 atoms): 6 s on 16 vCPUs (AMD EPYC).", "HSE06 band edges of a bulk crystal in our DFT code (10 atoms): 8 s on 16 vCPUs (AMD EPYC).", "r²SCAN+rVV10 relaxation of a slab in our DFT code, 5 runs (63 to 243 atoms): 34 to 1,239 s each on 16 vCPUs (AMD EPYC, Intel Xeon).", "r²SCAN+rVV10 single point of a slab in our DFT code, 3 runs (180 to 243 atoms): 168 to 577 s each on 60 vCPUs (AMD EPYC).", "r²SCAN+rVV10 single point of a slab in our DFT code, 2 runs (63 atoms): 54 to 165 s each on 16 vCPUs (AMD EPYC, Intel Xeon)."]}